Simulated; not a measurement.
{"series": "The clean faces of PtSi in Pnma (62)", "what_changes": "the face and its ending", "about": "These values are gathered from the members' own records, and the series may have further members that aren't given here. A pair of members is compared in the methods that have both. The methods disagree on it if two put it in opposite orders, each by more than any stated margin, and it's otherwise too close to tell if one is within that margin. Signs are counted likewise. A percentage is null where the mean size is within the margin. Agreement between methods doesn't show that they're right.", "quantities": [{"quantity": "the surface energy, in J/m²", "methods_and_checks": ["Plane-wave PAW DFT, with no Hubbard U or spin–orbit coupling. rev-vdW-DF2 made the structures, and the other functionals are single points on those. Each energy had a search for lower electronic states, and is extrapolated to no smearing. optB88-vdW is close kin to rev-vdW-DF2, so their agreement shows little, and RPBE has no dispersion, which leaves layered and molecular crystals strained or unbound. Each slab is at least 12 Å thick, with the same ending on both sides and its middle held, and was shaken and relaxed in the face's smallest cell, so no larger reconstruction was searched. optB88-vdW and RPBE have spin on a slab only where rev-vdW-DF2 found a moment. Only up to nine faces with the smallest cells were tried, and none whose two sides can't be alike. Surface energies are at the middle of the range of chemical potentials, whose limits are where the film lies beside its neighbours among the solids that were calculated, by each functional's static energies. The indices are those of a cell with sides of 5.657, 3.626 and 5.967 Å. These surface energies and work functions haven't been checked against measurements."], "members": [{"member": "(011), ending 4, whose outer planes as cut, with their depths in Å, are Si2 0.0; Pt2 0.9; Pt2 1.2; Si2 2.1", "rev-vdW-DF2": 1.33, "r²SCAN+rVV10": 1.51, "optB88-vdW": 1.22, "RPBE": 0.92}, {"member": "(111), ending 3, whose outer planes as cut, with their depths in Å, are Pt 0.0; Si 0.8; Pt 1.1; Si2 1.2", "rev-vdW-DF2": 1.43, "r²SCAN+rVV10": 1.62, "optB88-vdW": 1.31, "RPBE": 1.0}, {"member": "(111), ending 4, whose outer planes as cut, with their depths in Å, are Si 0.0; Pt 0.3; Si 0.4; Si 0.5", "rev-vdW-DF2": 1.43, "r²SCAN+rVV10": 1.64, "optB88-vdW": 1.31, "RPBE": 1.05}, {"member": "(101), ending 6, whose outer planes as cut, with their depths in Å, are Pt 0.0; Pt 0.1; Si 0.2; Si 0.9", "rev-vdW-DF2": 1.48, "r²SCAN+rVV10": 1.69, "optB88-vdW": 1.32, "RPBE": 1.04}, {"member": "(101), ending 3, whose outer planes as cut, with their depths in Å, are Si 0.0; Si 0.7; Pt 0.8; Pt 0.9", "rev-vdW-DF2": 1.5, "r²SCAN+rVV10": 1.75, "optB88-vdW": 1.36, "RPBE": 1.11}, {"member": "(111), ending 2, whose outer planes as cut, with their depths in Å, are Pt 0.0; Pt 0.3; Si 1.1; Pt 1.4", "rev-vdW-DF2": 1.5, "r²SCAN+rVV10": 1.67, "optB88-vdW": 1.37, "RPBE": 1.06}, {"member": "(201), ending 3, whose outer planes as cut, with their depths in Å, are Pt 0.0; Si 0.1; Pt 0.3; Si 0.6", "rev-vdW-DF2": 1.52, "r²SCAN+rVV10": 1.76, "optB88-vdW": 1.35, "RPBE": 1.11}, {"member": "(111), ending 5, whose outer planes as cut, with their depths in Å, are Pt 0.0; Si 0.1; Si 0.2; Pt 0.3", "rev-vdW-DF2": 1.53, "r²SCAN+rVV10": 1.74, "optB88-vdW": 1.38, "RPBE": 1.11}, {"member": "(111), ending 1, whose outer planes as cut, with their depths in Å, are Si 0.0; Pt 0.8; Pt 1.1; Si 1.9", "note": "Its atoms moved far, so it's no longer the ending that was cut.", "rev-vdW-DF2": 1.55, "r²SCAN+rVV10": 1.74, "optB88-vdW": 1.44, "RPBE": 1.11}, {"member": "(110), ending 2, whose outer planes as cut, with their depths in Å, are Si 0.0; Si 0.4; Pt2 1.0; Si 1.5", "rev-vdW-DF2": 1.56, "r²SCAN+rVV10": 1.76, "optB88-vdW": 1.46, "RPBE": 1.17}, {"member": "(110), ending 3, whose outer planes as cut, with their depths in Å, are Si 0.0; Pt 0.5; Pt 0.6; Si 1.1", "rev-vdW-DF2": 1.59, "r²SCAN+rVV10": 1.77, "optB88-vdW": 1.47, "RPBE": 1.17}, {"member": "(010), whose outer planes as cut, with their depths in Å, are Pt2Si2 0.0; Pt2Si2 1.8; Pt2Si2 3.6; Pt2Si2 5.4", "rev-vdW-DF2": 1.63, "r²SCAN+rVV10": 1.84, "optB88-vdW": 1.52, "RPBE": 1.25}, {"member": "(102), ending 4, whose outer planes as cut, with their depths in Å, are Pt 0.0; Pt 0.6; Si 1.2; Pt 1.3", "rev-vdW-DF2": 1.64, "r²SCAN+rVV10": 1.87, "optB88-vdW": 1.49, "RPBE": 1.19}, {"member": "(201), ending 2, whose outer planes as cut, with their depths in Å, are Si 0.0; Pt 0.1; Pt 1.1; Si 1.2", "rev-vdW-DF2": 1.65, "r²SCAN+rVV10": 1.9, "optB88-vdW": 1.51, "RPBE": 1.26}, {"member": "(001), ending 4, whose outer planes as cut, with their depths in Å, are Si 0.0; Pt 0.7; Pt 1.3; Si 2.0", "rev-vdW-DF2": 1.66, "r²SCAN+rVV10": 1.91, "optB88-vdW": 1.51, "RPBE": 1.26}, {"member": "(100), ending 2, whose outer planes as cut, with their depths in Å, are Si 0.0; Pt2 1.0; Si 2.0; Si 2.8", "rev-vdW-DF2": 1.66, "r²SCAN+rVV10": 1.9, "optB88-vdW": 1.5, "RPBE": 1.22}, {"member": "(102), ending 1, whose outer planes as cut, with their depths in Å, are Si 0.0; Pt 0.1; Si2 0.4; Pt 0.7", "rev-vdW-DF2": 1.66, "r²SCAN+rVV10": 1.91, "optB88-vdW": 1.51, "RPBE": 1.28}, {"member": "(201), ending 4, whose outer planes as cut, with their depths in Å, are Pt 0.0; Si 0.3; Si 0.6; Pt 0.9", "rev-vdW-DF2": 1.67, "r²SCAN+rVV10": 1.92, "optB88-vdW": 1.53, "RPBE": 1.27}, {"member": "(101), ending 2, whose outer planes as cut, with their depths in Å, are Si 0.0; Si 0.8; Si 1.5; Pt 1.6", "rev-vdW-DF2": 1.69, "r²SCAN+rVV10": 1.94, "optB88-vdW": 1.57, "RPBE": 1.34}, {"member": "(102), ending 5, whose outer planes as cut, with their depths in Å, are Pt 0.0; Si 0.6; Pt 0.7; Si 1.0", "rev-vdW-DF2": 1.69, "r²SCAN+rVV10": 1.93, "optB88-vdW": 1.54, "RPBE": 1.28}, {"member": "(110), ending 1, whose outer planes as cut, with their depths in Å, are Pt2 0.0; Si 0.6; Si 1.0; Pt 1.5", "rev-vdW-DF2": 1.71, "r²SCAN+rVV10": 1.92, "optB88-vdW": 1.57, "RPBE": 1.25}, {"member": "(201), ending 5, whose outer planes as cut, with their depths in Å, are Si 0.0; Si 0.3; Pt 0.6; PtSi 0.9", "rev-vdW-DF2": 1.72, "r²SCAN+rVV10": 1.97, "optB88-vdW": 1.59, "RPBE": 1.35}, {"member": "(100), ending 1, whose outer planes as cut, with their depths in Å, are Si 0.0; Si 0.8; Pt 1.8; Pt 1.9", "rev-vdW-DF2": 1.74, "r²SCAN+rVV10": 2.02, "optB88-vdW": 1.61, "RPBE": 1.45}, {"member": "(011), ending 3, whose outer planes as cut, with their depths in Å, are Si2 0.0; Si2 1.0; Pt2 1.9; Pt2 2.2", "note": "Its atoms moved far, so it's no longer the ending that was cut.", "rev-vdW-DF2": 1.77, "r²SCAN+rVV10": 1.99, "optB88-vdW": 1.66, "RPBE": 1.38}, {"member": "(101), ending 4, whose outer planes as cut, with their depths in Å, are Si 0.0; Pt2 0.2; Pt 1.7; Pt 1.8", "rev-vdW-DF2": 1.78, "r²SCAN+rVV10": 2.01, "optB88-vdW": 1.61, "RPBE": 1.32}, {"member": "(201), ending 6, whose outer planes as cut, with their depths in Å, are Si 0.0; Pt 0.3; PtSi 0.6; PtSi 1.7", "rev-vdW-DF2": 1.79, "r²SCAN+rVV10": 2.05, "optB88-vdW": 1.65, "RPBE": 1.38}, {"member": "(011), ending 1, whose outer planes as cut, with their depths in Å, are Pt2 0.0; Pt2 0.4; Si2 1.2; Si2 2.2", "rev-vdW-DF2": 1.85, "r²SCAN+rVV10": 2.11, "optB88-vdW": 1.65, "RPBE": 1.34}, {"member": "(201), ending 1, whose outer planes as cut, with their depths in Å, are Pt 0.0; Si 0.2; Pt 0.3; Pt 1.3", "rev-vdW-DF2": 1.89, "r²SCAN+rVV10": 2.17, "optB88-vdW": 1.71, "RPBE": 1.43}, {"member": "(011), ending 2, whose outer planes as cut, with their depths in Å, are Pt2 0.0; Si2 0.9; Si2 1.9; Pt2 2.7", "rev-vdW-DF2": 1.93, "r²SCAN+rVV10": 2.21, "optB88-vdW": 1.75, "RPBE": 1.46}, {"member": "(100), ending 3, whose outer planes as cut, with their depths in Å, are Pt 0.0; Pt 0.1; Si 1.0; Si 1.9", "rev-vdW-DF2": 1.94, "r²SCAN+rVV10": 2.22, "optB88-vdW": 1.74, "RPBE": 1.45}, {"member": "(001), ending 1, whose outer planes as cut, with their depths in Å, are Pt 0.0; Pt 0.7; Si 1.3; Si 2.3", "rev-vdW-DF2": 1.95, "r²SCAN+rVV10": 2.23, "optB88-vdW": 1.7, "RPBE": 1.43}, {"member": "(001), ending 3, whose outer planes as cut, with their depths in Å, are Si 0.0; Si 1.0; Pt 1.7; Pt 2.3", "rev-vdW-DF2": 1.98, "r²SCAN+rVV10": 2.26, "optB88-vdW": 1.85, "RPBE": 1.6}, {"member": "(102), ending 2, whose outer planes as cut, with their depths in Å, are Si 0.0; Si 0.1; Pt 0.3; Si 0.4", "rev-vdW-DF2": 1.98, "r²SCAN+rVV10": 2.24, "optB88-vdW": 1.83, "RPBE": 1.55}, {"member": "(001), ending 2, whose outer planes as cut, with their depths in Å, are Pt 0.0; Si 0.7; Si 1.7; Pt 2.3", "rev-vdW-DF2": 2.1, "r²SCAN+rVV10": 2.38, "optB88-vdW": 1.92, "RPBE": 1.66}, {"member": "(101), ending 1, whose outer planes as cut, with their depths in Å, are Si 0.0; Si 0.7; Si 1.5; Si 2.2", "rev-vdW-DF2": 2.14, "r²SCAN+rVV10": 2.4, "optB88-vdW": 2.02, "RPBE": 1.77}, {"member": "(102), ending 3, whose outer planes as cut, with their depths in Å, are Pt 0.0; Si 0.1; Pt 0.7; Pt 1.3", "rev-vdW-DF2": 2.26, "r²SCAN+rVV10": 2.53, "optB88-vdW": 2.07, "RPBE": 1.76}, {"member": "(101), ending 5, whose outer planes as cut, with their depths in Å, are Pt 0.0; Pt 0.1; Pt2 1.6; Si 1.8", "rev-vdW-DF2": 2.75, "r²SCAN+rVV10": 3.06, "optB88-vdW": 2.55, "RPBE": 2.21}], "agreement": {"margin": 0.03, "all methods": {"on_each_member's_sign": {"agree": 37, "disagree": 0}, "on_each_pair's_order": {"agree": 560, "disagree": 6, "too_close_to_tell": 100}}, "r²SCAN+rVV10 against rev-vdW-DF2": {"on_each_member's_sign": {"agree": 37, "disagree": 0}, "on_each_pair's_order": {"agree": 586, "disagree": 0, "too_close_to_tell": 80}, "mean_difference": 0.24, "mean_absolute_difference_as_percent_of_the_mean_size": 13.8, "mean_absolute_difference_in_changes_between_members_as_percent_of_their_mean_size": 13.9}, "optB88-vdW against rev-vdW-DF2": {"on_each_member's_sign": {"agree": 37, "disagree": 0}, "on_each_pair's_order": {"agree": 590, "disagree": 0, "too_close_to_tell": 76}, "mean_difference": -0.149, "mean_absolute_difference_as_percent_of_the_mean_size": 8.5, "mean_absolute_difference_in_changes_between_members_as_percent_of_their_mean_size": 12.7}, "RPBE against rev-vdW-DF2": {"on_each_member's_sign": {"agree": 37, "disagree": 0}, "on_each_pair's_order": {"agree": 572, "disagree": 5, "too_close_to_tell": 89}, "mean_difference": -0.423, "mean_absolute_difference_as_percent_of_the_mean_size": 24.2, "mean_absolute_difference_in_changes_between_members_as_percent_of_their_mean_size": 19.8}}}]}